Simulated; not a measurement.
{"property": "migration barrier, by several methods", "host": "In2O3", "host_structure": "bixbyite", "defect": "vacancy of O", "charge": 2, "unpaired_electrons": 0, "definition": "One hop of an atom of O into the fully charged vacancy, over the third shortest distance between two sites of that element (in r²SCAN's perfect crystal, 2.96 Å), counted from the lower of its two ends. It had one elastic band, and no other path or form was sought, so it needn't be the barrier to long-range diffusion. That charge needn't be the stable one.", "in_every_method": "The structures are r²SCAN's, in fixed supercells on the host's r²SCAN lattice, and the other methods' values are at those. A method shares the doubts of those that it builds on. There is no zero-point, thermal or spin–orbit term, and the two functionals have no added dispersion term. The supercells have no spin polarisation. A charged cell has a uniform background, and no correction, which would nearly cancel in a barrier.", "check_against_measurements": "The measured barriers were in cubic halides, LiH, MgO and SrTiO₃, and all but one were under 1 eV, so they say little of other oxides, nitrides or higher charges, whose errors may be several times as large.", "methods": [{"method": "r²SCAN", "program": "dft", "how": "Plane-wave PAW DFT at 520 eV, in 320 sites. The structures were relaxed with one mean-value k-point, and the value is from single points with 2×2×2 k-points.", "known_error": "It missed 18 measured barriers of vacancies in simple salts and oxides by 0.10 eV on average (at worst 0.34 too low).", "barrier_eV": 0.52, "energies_of_the_band's_images_as_relaxed_eV": [0.0, 0.09, 0.4, 0.52, 0.48, 0.1, 0.0]}, {"method": "HSE06", "program": "dft", "how": "r²SCAN's value, plus the change from r²SCAN to HSE06 in self-consistent single points, in 80 sites at 520 eV with 2×2×2 k-points.", "known_error": "It missed 18 measured barriers of vacancies in simple salts and oxides by 0.12 eV on average (at worst 0.38 too low).", "barrier_eV": 0.56}, {"method": "RPA+ on r²SCAN's orbitals", "program": "dft", "how": "r²SCAN's value, plus the change from r²SCAN to exact exchange with random-phase correlation and a local short-range correction, evaluated once on r²SCAN's orbitals. That is for the whole cell of 80 sites at 500 eV, without the cores' correlation, at the one k-point (½, ½, 0).", "known_error": "It missed 18 measured barriers of vacancies in simple salts and oxides by 0.09 eV on average (at worst 0.33 too low). Another k-point moved its change by up to 0.24 eV in a test with a small gap, and by 0.03 or less in four others.", "barrier_eV": 0.5, "each_run_with_its_scf": ["17.2 minutes on 32 vCPUs, with 20 GiB", "18.7 minutes on 32 vCPUs, with 20 GiB"]}, {"method": "RPA+ on HSE06's orbitals", "program": "dft", "how": "HSE06's value, plus the change from HSE06 to exact exchange with random-phase correlation and a local short-range correction, evaluated once on HSE06's orbitals. That is for the whole cell of 80 sites at 500 eV, without the cores' correlation, at the one k-point (½, ½, 0).", "known_error": "It missed 18 measured barriers of vacancies in simple salts and oxides by 0.09 eV on average (at worst 0.34 too low). Other k-points moved its change by up to 0.05 eV in five hops in Si and Ge.", "barrier_eV": 0.52, "each_run_with_its_scf": ["22.3 minutes on 32 vCPUs, with 26 GiB", "22.3 minutes on 32 vCPUs, with 26 GiB"]}, {"method": "CCSD(T) embedded in RPA+", "program": "dft", "how": "The value in RPA+ on HSE06's orbitals, plus the change when coupled cluster with singles, doubles and perturbative triples replaces it for 58 electrons on and around 1 O and 5 In, in the same cell and at the same k-point. It keeps about 8 to 11 virtual natural orbitals for each occupied one, with an MP2 correction for more. The rest of the crystal stays in RPA+.", "known_error": "It missed 18 measured barriers of vacancies in simple salts and oxides by 0.09 eV on average (at worst 0.34 too low). A larger region or more virtual orbitals moved it by up to 0.03 eV in five simple closed-shell hops.", "barrier_eV": 0.55, "each_run_with_its_scf_and_rpa": ["54.8 minutes on 32 vCPUs, with 40 GiB", "57.0 minutes on 32 vCPUs, with 40 GiB"]}], "warnings_in_those_runs": {"correlation_precision": "With these settings, the correlated method runs partly below double precision."}, "structures": {"about": "r²SCAN's places in the smaller cell, in Å, of the atoms near the change, at the minimum and then at the saddle, where like atoms are paired by nearness. A star marks CCSD(T)'s region.", "unit_cell_ang": [[-5.079, 5.079, 5.079], [5.079, -5.079, 5.079], [5.079, 5.079, -5.079]], "supercell_ang": [[0.0, 10.157, 0.0], [10.157, 0.0, 0.0], [0.0, 0.0, -10.157]], "atoms": ["O* 0.00 0.00 0.00 → 0.34 0.81 -1.21", "In* -1.70 0.88 -0.77 → -1.66 0.96 -0.88", "In* 1.31 -1.57 -0.86 → 1.31 -1.47 -0.99", "In* 1.32 0.67 1.70 → 1.45 0.75 1.82", "In* 1.48 1.21 -3.57 → 1.32 1.20 -3.33", "In* -1.24 -1.58 1.36 → -1.27 -1.68 1.44", "O 2.29 -0.23 -2.28 → 2.46 -0.27 -2.37", "O 2.71 -0.57 0.49 → 2.59 -0.53 0.49", "O -0.11 -0.57 2.83 → -0.07 -0.52 2.71", "O -2.83 -0.26 0.62 → -2.61 -0.23 0.60", "O 0.33 -2.88 0.58 → 0.33 -2.75 0.51", "In 1.44 3.66 -0.79 → 1.39 3.58 -0.76", "O 2.56 2.52 -2.20 → 2.61 2.53 -2.15", "O 2.28 2.22 0.57 → 2.33 2.24 0.64", "In 3.50 0.98 -0.84 → 3.52 0.98 -0.85", "O -2.36 -0.63 -2.18 → -2.37 -0.63 -2.20"]}, "run_times": ["r²SCAN relaxation of the crystal, in the DFT code (40 atoms): 25 s on 16 vCPUs (AMD EPYC).", "r²SCAN relaxation, in the DFT code, 4 runs (79 to 319 atoms): 17 to 177 s each on 16 vCPUs (AMD EPYC).", "r²SCAN elastic band, in the DFT code, 2 runs (79 to 319 atoms): 58 to 751 s each on 32 vCPUs (AMD EPYC).", "r²SCAN single point, in the DFT code, 4 runs (79 to 319 atoms): 17 to 350 s each on 16 vCPUs (AMD EPYC).", "HSE06 single point, in the DFT code, 2 runs (79 atoms): 103 to 104 s each on 16 vCPUs (AMD EPYC).", "RPA+ single point on r²SCAN's orbitals, in the DFT code, 2 runs (79 atoms): 1,036 to 1,123 s each on 32 vCPUs (AMD EPYC).", "RPA+ single point on HSE06's orbitals, in the DFT code, 2 runs (79 atoms): 1,339 to 1,340 s each on 32 vCPUs (AMD EPYC).", "CCSD(T) within RPA+ single point on HSE06's orbitals, in the DFT code, 2 runs (79 atoms): 3,289 to 3,421 s each on 32 vCPUs (AMD EPYC)."]}